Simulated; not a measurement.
{"formula": "BiRh(SeO3)3", "space_group": "P2_12_12_1", "property": "Bader charges", "method": {"name": "r²SCAN, with Bader's analysis of the density", "program": "our DFT code", "known_error": "In our tests on over 100 crystals, our DFT code's and VASP's mean charges of an element differed by 0.01 e in the median, and by about 0.3 e at most, in perchlorates, where our DFT code's match a calculation with all the electrons."}, "notes": ["Sites are numbered by element in the order of the structure's list, and are given only where an element's atoms differ by 0.05 e or more.", "A Bader charge is not an oxidation state: in a salt it's usually smaller, and in an alloy it also counts how the atoms share the space.", "Our own script averages the atoms' charges, and gives any maximum of the density on a bond between two like atoms of a non-metal or metalloid to those atoms.", "The values leave out spin–orbit coupling.", "The remaining notes are on the crystal's structure and ground state.", "In our tests on compounds of Rh, Ir, Pd, Pt or Au with oxygen or a halogen, the gap in r²SCAN was typically 30 to 50% narrower than HSE06's, which may itself be too wide.", "With spin–orbit coupling a gap in r²SCAN is usually too narrow, so it needn't be nearer the real one than the gap without."], "caution": "The crystal's structure or ground state is in some doubt; see the notes after the results.", "values": {"mean_charges_e": {"Bi": 2.09, "Rh": 1.47, "Se": 2.07, "O": -1.09}, "charges_of_unlike_sites_e": {"O1": -1.03, "O2": -1.03, "O3": -1.13, "O4": -1.16, "O5": -1.06, "O6": -1.04, "O7": -1.07, "O8": -1.08, "O9": -1.17}, "mean_basin_volumes_Å3": {"Bi": 18.6, "Rh": 11.9, "Se": 16.2, "O": 14.5}}, "structure": {"cell": {"a": 7.568, "b": 8.69, "c": 12.748}, "sites": [["Bi", "4a", 0.2213, 0.2038, 0.4721], ["Rh", "4a", 0.2478, 0.7761, 0.6722], ["Se", "4a", 0.0655, 0.4499, 0.6784], ["Se", "4a", 0.0693, 0.9033, 0.2253], ["Se", "4a", 0.0887, 0.4054, 0.9555], ["O", "4a", 0.0317, 0.6427, 0.6717], ["O", "4a", 0.0405, 0.0788, 0.1679], ["O", "4a", 0.0419, 0.3947, 0.5483], ["O", "4a", 0.0817, 0.6042, 0.9532], ["O", "4a", 0.1292, 0.3873, 0.0859], ["O", "4a", 0.1382, 0.8868, 0.5465], ["O", "4a", 0.1452, 0.3393, 0.2967], ["O", "4a", 0.1507, 0.9104, 0.7878], ["O", "4a", 0.1748, 0.7947, 0.1325]], "relaxed_in": "r²SCAN", "starting_structure": "a guess, made by putting other elements into another crystal's structure, and relaxing or resizing it with learned potentials"}, "ground_state": {"method": "r²SCAN", "program": "our DFT code", "energy_above_hull_meV_per_atom": 0, "magnetic_order": "none"}, "notes_on_the_results": {"notes": ["The remaining notes are on the crystal's structure and ground state.", "The ground state's band edges weren't searched for again with spin–orbit coupling, so its gap with that may be too wide."]}, "run_times": {"this_property": ["Our DFT code, r²SCAN single point with Bader charges (56 atoms, 48 k-points): 45 s on 16 vCPUs (AMD EPYC)."]}}